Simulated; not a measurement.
{"formula": "P2Se3", "space_group": "P2_1/c", "property": "orbital make-up of the electronic states", "method": {"name": "r²SCAN+rVV10, with Löwdin's projections of the states", "program": "our DFT code", "known_error": "In our tests on 61 crystals, our DFT code and VASP agreed within 0.05 eV on a centre and 1 point on a share nine times in ten, but another choice of orbitals often changes a share by 10 to 60% of itself, and typically moves a centre by 0.1 eV, or by 0.3 for an early metal's d and 0.7 for a metal's p."}, "notes": ["Our DFT code projects the states on free atoms' orbitals, made orthogonal by Löwdin's method, and our own script averages over energy, so counts and shares are approximate.", "A shell's centre is the mean energy of the middle 80% of its filled states, over all its element's atoms, and its marks are the means around their 10% and 90% points. Its count includes its share of the bonds, so a formally empty shell has one too.", "Energies are from the valence-band top, and states are counted down to −17 eV. A shell may have gaps between its marks, so its centre is a mean and needn't be a level. Weight in a distant band can pull a mark far out, and the centre too.", "The shares of the highest filled and the lowest empty state are means over any states that are degenerate with them. Those within 0.3 eV can differ, since a flatter band nearby can outweigh that state.", "The rest of the states lies in shells that aren't named, such as most elements' outer s, or in no orbital, as between the atoms.", "These states are calculated without spin–orbit coupling, which would split Se 4p.", "The remaining notes are on the crystal's structure and ground state.", "The gap in r²SCAN+rVV10 is typically 20 to 30% too narrow, by our tests."], "values": {"filled_shells": {"P 3p": {"electrons_per_atom": 3.0, "centre_eV": null, "lower_mark_eV": null, "upper_mark_eV": -0.9}, "Se 4p": {"electrons_per_atom": 4.2, "centre_eV": -2.72, "lower_mark_eV": -7.1, "upper_mark_eV": -0.5}}, "shares_within_0.3_eV_of_the_valence_band_top_percent": {"Se 4p": 74, "P 3p": 17, "the rest": 8}, "shares_within_0.3_eV_of_the_conduction_band_bottom_percent": {"Se 4p": 40, "P 3p": 38, "the rest": 21}, "shares_of_the_highest_filled_state_percent": {"Se 4p": 76, "P 3p": 15, "the rest": 9}, "shares_of_the_lowest_empty_state_percent": {"P 3p": 39, "Se 4p": 39, "the rest": 22}}, "structure": {"cell": {"a": 4.422, "b": 9.961, "c": 12.255, "beta": 110.57}, "sites": [["P", "4e", 0.0948, 0.1793, 0.4884], ["P", "4e", 0.3672, 0.2015, 0.7689], ["Se", "4e", 0.1653, 0.6272, 0.5941], ["Se", "4e", 0.2782, 0.0997, 0.3477], ["Se", "4e", 0.5197, 0.2065, 0.1239]], "relaxed_in": "r²SCAN+rVV10", "starting_structure": "a guess, made by putting other elements into another crystal's structure, and relaxing or resizing it with learned potentials"}, "ground_state": {"method": "r²SCAN+rVV10", "program": "our DFT code", "energy_above_hull_meV_per_atom": 0, "magnetic_order": "none"}, "notes_on_the_results": {"notes": ["Part of P 3p lies far down, among the s bands, which pull its lower mark down to −11.3 eV, and can pull its centre too, which comes out at −3.96 eV, so neither is given as a value.", "The remaining notes are on the crystal's structure and ground state.", "Only estimates put some other structures of this formula higher, so one may still be lower. They rest on stored DFT results in our DFT code's r²SCAN and our DFT code's r²SCAN+rVV10, shifted by a fit to the scale of our DFT code's r²SCAN+rVV10. Only the shift depends on structures that a learned potential relaxed."]}, "run_times": {"this_property": ["Our DFT code, r²SCAN+rVV10 single point with density of states (20 atoms, 54 k-points, 390-point k-mesh for the density of states): 64 s on 16 vCPUs (AMD EPYC)."]}}